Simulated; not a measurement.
{"reaction": "Ru(CH3)Cp(CO)2 + Zn(C2H5)2 → Ru(C2H5)Cp(CO)2 + Zn(C2H5)(CH3)", "what": "Exchange of ligands in the gas: CH3 on Ru changes places with C2H5 on the Zn of Zn(C2H5)2.", "abbreviations": {"Cp": "cyclopentadienyl, C5H5"}, "about": "One reaction of two uncharged molecules in the gas. The first is a precursor for atomic layer or chemical vapour deposition, a fragment of one or the product of its earlier exchanges, and the other a co-reactant, etchant, by-product or radical that it may meet. Such reactions run where doses overlap, and are only analogues of those on a surface. The reaction was listed by rule, so the same pair may react faster in another way, and its molecules may never have been made. Each is taken as a monomer, though some, such as BH3 and many of Al's, dimerise. Formulas show which atoms are joined, and no multiple bonds.", "method": {"program": "PySCF 2.15.1, in Gaussian basis sets with density fitting. Elements beyond Kr have scalar-relativistic core potentials, and lighter ones no relativity.", "search": "The learned potential OrbMol-v2 searched each molecule's shapes, conformers and spins. It sought the path from random guesses with the bonds half made, and by drawing the free molecules together, and followed each saddle down on both sides. Isomers of one complex are taken to interconvert freely.", "structures": "The lowest few forms of each molecule and the lowest path's saddles were relaxed in ωB97X-D3(BJ), in def2-TZVP with def2-SVP on C and H. So were that path's intermediates, and the reactants' complex and the deepest one where the potential binds them by over 34 kJ/mol, in one whole spin. That functional also gave the harmonic vibrations (by finite differences), the dipoles, the Mayer bond orders and the Hirshfeld charges, whose free atoms are spherical, spin-restricted Hartree–Fock ones.", "energies": "Single points on those structures in def2-TZVPD, with no counterpoise correction. ωB97M-V is the main method, and each molecule has the spin that is lowest in it. Open shells are unrestricted, and so is a singlet saddle, pair's complex or molecule with a partly filled d shell, where ωB97X-D3(BJ) finds that lower. Those states were tested for stability only in that functional, from which the others start. The d⁰ molecules of Cr, Ru and Os were tested too, unless a doubt says otherwise, but are taken as open shells only where all four functionals prefer that by 8 kJ/mol or more, since exact exchange favours it. Other singlet molecules are restricted and untested. r²SCAN has no exact exchange, and usually puts barriers too low. Spin–orbit coupling is left out, but for the levels of free O, OH and halogen atoms, which are from separate first-order PBE0 runs in our DFT code.", "thermal_terms": "Ideal gases at 1 bar, of rigid rotors with unscaled harmonic vibrations, each in one conformer. The entropy of modes under about 100 cm⁻¹ is damped by Grimme's formula. All the methods share these terms."}, "known_errors": ["Against measurements on small molecules, ωB97M-V missed three of our five marks. Its reaction enthalpies are off by 7 kJ/mol on average (8%) in 27 cases with no transition metal, which passed, and by 20 (24%) in 14 with one, which missed. Its 16 rates of abstraction are off threefold on average, which passed. Its 12 other rates are off twentyfold, and their changes between like cases by 106%, which missed. The worst are its only two of transition metals: Ti(NMe2)4 with NH3 is ten million times too slow, for no known reason, and Fe(CO)4 with H2, which changes spin, 20,000 times too fast. Its 20 activation energies are off by 7 kJ/mol (42%), which missed. In that order CCSD(T), which lacks that Ti case, is off by 6%, 16%, elevenfold, eightfold and 21%. Four more cases have no calculated rate. Nearly all the rates are of silanes and germanes, and none is of Mo, W, Ru, Rh or Ir, nor of an exchange between centres, a silylation, an addition to an oxo or a transfer of O.", "In 47 random cases with a rate, most of them small, a separate search from other random starts gave one over ten times higher in 1 (2%), by 300,000 times, and over ten times lower in 2.", "DFT refines only the potential's lowest saddle for a stage, unless that fails. "], "molecules": {"Ru(CH3)Cp(CO)2": {"spin": "singlet", "reacting_bonds": ["Ru–C 2.12 Å, order 0.94"], "charges_e": ["Ru +0.33"], "dipole_D": 3.07, "symmetry_number": 1}, "Zn(C2H5)2": {"spin": "singlet", "reacting_bonds": ["Zn–C 1.96 Å, order 0.97"], "charges_e": ["Zn +0.48"], "dipole_D": 0.13, "symmetry_number": 2}, "Ru(C2H5)Cp(CO)2": {"spin": "singlet", "reacting_bonds": ["Ru–C 2.13 Å, order 0.91"], "charges_e": ["Ru +0.33"], "dipole_D": 2.94, "symmetry_number": 1}, "Zn(C2H5)(CH3)": {"spin": "singlet", "reacting_bonds": ["Zn–C 1.94 Å, order 1.01"], "charges_e": ["Zn +0.48"], "dipole_D": 0.09, "symmetry_number": 1}}, "reaction_enthalpy_at_298_K_kJ_mol": {"ωB97M-V": -16.7, "PW6B95-D3(BJ)": -16.2, "PBE0-D3(BJ)": -15.7, "r²SCAN-D4": -17.1, "range": "1.4 kJ/mol, 9% of their mean size", "signs": "agree"}, "of_which_zero_point_kJ_mol": -0.7, "reaction_entropy_at_298_K_J_mol_K": 2.2, "ωB97M-V_reaction_free_energy_at_1_bar_kJ_mol": {"100 °C": -17.4, "200 °C": -17.6, "300 °C": -17.7, "400 °C": -17.9}, "paths": [{"whole_spin": "singlet", "tries": 256, "path": "The lowest found, which DFT didn't confirm whole, so it has no rate. A lower one may exist.", "stages": [{"saddle_between": "the reactants' complex and an intermediate that of the reacting bonds has only the old Zn–C and the new Zn–C, by descents in DFT", "imaginary_mode_cm-1": "91i", "enthalpy_over_the_free_reactants_at_298_K_kJ_mol": {"ωB97M-V": 168.3, "PW6B95-D3(BJ)": 138.5, "PBE0-D3(BJ)": 142.5, "r²SCAN-D4": 107.9, "range": "60.4 kJ/mol, 43% of their mean size", "signs": "agree"}, "of_which_zero_point_kJ_mol": 1.5, "entropy_at_298_K_J_mol_K": -204.8, "parting": ["Ru–C 2.99 Å, order 0.14", "Zn–C 2.03 Å, order 0.80"], "forming": ["Ru–C 3.32 Å, order 0.08", "Zn–C 2.04 Å, order 0.79"], "other_bonds_between_the_two": ["Ru–Zn 2.59 Å, order 0.29"], "charge_on_the_first_reactants_atoms_e": 0.1, "structure_Å": "Ru 0.00 0.00 0.00; C 1.55 1.27 2.23; H 2.38 0.98 2.89; H 0.62 0.84 2.62; H 1.48 2.36 2.22; C 0.28 -2.19 -0.34; H 1.03 -2.61 -1.02; C -1.06 -1.82 -0.68; H -1.52 -1.90 -1.66; C -1.70 -1.33 0.50; H -2.72 -0.98 0.58; C -0.75 -1.40 1.58; H -0.93 -1.12 2.61; C 0.46 -1.93 1.05; H 1.38 -2.10 1.61; C -0.76 1.63 0.54; O -1.28 2.59 0.89; C 0.37 0.72 -1.69; O 0.55 1.12 -2.75; Zn 2.44 0.74 0.47; C 4.17 1.79 0.74; H 4.99 1.13 0.39; H 4.07 2.58 -0.03; C 4.49 2.40 2.09; H 5.45 2.96 2.08; H 4.59 1.63 2.88; H 3.72 3.10 2.43; C 3.12 -0.37 -1.09; H 2.39 -0.78 -1.81; H 3.77 0.32 -1.65; C 3.94 -1.51 -0.48; H 3.31 -2.23 0.06; H 4.69 -1.13 0.23; H 4.49 -2.08 -1.25"}], "lowest_complexes_found": [{"what": "the reactants' complex", "enthalpy_over_the_free_reactants_at_298_K_kJ_mol": {"ωB97M-V": -21.2, "PW6B95-D3(BJ)": -21.8, "PBE0-D3(BJ)": -15.9, "r²SCAN-D4": -16.1, "range": "5.9 kJ/mol, 31% of their mean size", "signs": "agree"}, "entropy_at_298_K_J_mol_K": -184.7, "parting": ["Ru–C 2.13 Å, order 0.96", "Zn–C 1.98 Å, order 0.96"], "forming": ["Ru–C 4.01 Å, order 0.00", "Zn–C 5.08 Å, order 0.00"], "charge_on_the_first_reactants_atoms_e": 0.13}]}], "doubts": ["Some of these results are doubtful; see the notes after them."], "notes_on_the_results": {"doubts": ["DFT didn't confirm the potential's lowest saddle for a stage of the singlet path, so the one given is from its next, which was up to 39 kJ/mol higher.", "In DFT the singlet path stops at an intermediate, and the rest of the way wasn't followed, so a higher saddle may have been missed."]}, "run_times": ["search over shapes, conformers and spins, with the learned potential OrbMol-v2, 4 runs (12 to 22 atoms): 16 to 219 s each on 4 vCPUs (AMD EPYC, Intel Xeon).", "ωB97X-D3(BJ) relaxations and vibrations, and single points in four functionals, in PySCF, 3 runs (15 to 22 atoms): 303 to 4,046 s each on 8 vCPUs (AMD EPYC).", "ωB97X-D3(BJ) relaxations and vibrations, and single points in four functionals, in PySCF (12 atoms): 303 s on 4 vCPUs (Intel Xeon).", "search for a reaction's path, with the learned potential OrbMol-v2, 2 runs (34 atoms): 2,207 to 2,892 s each on 16 vCPUs (AMD EPYC, Intel Xeon).", "ωB97X-D3(BJ) saddle search and vibrations, and single points in four functionals, in PySCF (34 atoms): 42,607 s on 16 vCPUs (AMD EPYC).", "ωB97X-D3(BJ) relaxation of a complex, its vibrations, and single points in four functionals, in PySCF (34 atoms): 10,561 s on 16 vCPUs (AMD EPYC)."]}